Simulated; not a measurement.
{"property": "segregation of a dopant, solute or vacancy to a planar fault", "host": "Nb", "host_structure": "bcc", "fault": "coherent twin boundary on (1 1 2)", "guest": "As on a site of Nb", "series": ["Guests on sites of Nb at the coherent twin boundary on (1 1 2) in bcc Nb"], "definition": "A segregation energy is that of the cell with the guest at a site, less that with it at the reference, 8.8 Å from the fault's middle. A negative one means that the fault binds the guest. The crystal is mirrored across the boundary. As the clean fault relaxed, its two sides moved 0.5 Å sideways from the ideal structure's.", "method": "r²SCAN, with plane waves and PAW, in a fixed periodic cell of 156 sites, in which the faults lie 18 Å apart and the guest 9.3 Å from its images. The learned potential PET-MAD, which knows no charge, relaxed 15 starts, with the guest or its neighbours pushed off each site. r²SCAN relaxed every atom, from each ideal site, keeping each start's symmetry, with each grain's centre held sideways. The plane waves faded out smoothly about a cutoff of 390 eV, with Gaussian smearing of 0.2 eV, and energies are taken to zero width. It was relaxed on 4×4×1 k-points, and its energy is on 7×6×2 (generalised). The DFT code's search for lower electronic states ran on each final structure, on the coarser mesh, and included magnetic ones. PBEsol and RPBE repeated the main sites as single points on r²SCAN's structures, at 300 and 300 eV. The structures were scaled by 0.991 for PBEsol and 1.008 for RPBE, which brings the pure host to that functional's own volume. There is no spin–orbit coupling, and no vibration or temperature. Neighbours are listed out to 3.49 Å, or to 1.22 times the nearest one's distance if that is more.", "known_errors": "These segregation energies haven't been checked against measurements. Wider or longer cells, or denser k-meshes, moved the energies of ten substitutional solutes in nonmagnetic elemental metals by 0.005 eV (5%) on average, and at most by 0.02. Larger cells weren't tried in compounds. A search with three times the starts and no symmetry changed one of 13 cases drawn at random, none of them an interstitial, by over 0.01 eV. That was Ni in TiN, by 0.06, which can leave its site in several directions. A metal's expansion is an estimate, corrected by the finer mesh's stress and a guessed stiffness, and can differ by 0.05 Å from its relaxed structure's.", "doubts": ["Some of these results are doubtful; see the notes after them."], "segregation_energy_on_the_site_nearest_the_fault's_middle_eV": {"r2SCAN": -0.159, "PBEsol": -0.142, "RPBE": -0.151}, "agreement": "The methods agree on the sign. They span 0.017, or 11% of their mean size.", "sites": [{"height_ang": -0.68, "segregation_energy_eV": {"r2SCAN": -0.159, "PBEsol": -0.142, "RPBE": -0.151}, "r2SCAN": {"without_the_guest": {"neighbours_ang": "1 Nb at 2.805, 2 Nb at 2.842, 2 Nb at 2.861, 1 Nb at 2.908, 4 Nb at 3.060, 1 Nb at 3.242, 2 Nb at 3.380", "bader_charge_e": 0.01}, "neighbours_ang": "2 Nb at 2.801, 1 Nb at 2.806, 2 Nb at 2.812, 1 Nb at 2.849, 2 Nb at 3.017, 2 Nb at 3.083, 1 Nb at 3.146, 2 Nb at 3.341", "move_off_the_site_ang": 0.11, "bader_charge_e": -1.26, "segregation_on_the_coarser_mesh_eV": -0.137}}, {"height_ang": -2.06, "segregation_energy_eV": {"r2SCAN": -0.145, "PBEsol": -0.11, "RPBE": -0.147}, "r2SCAN": {"without_the_guest": {"neighbours_ang": "1 Nb at 2.805, 1 Nb at 2.829, 4 Nb at 2.844, 2 Nb at 2.861, 1 Nb at 3.287, 2 Nb at 3.299, 2 Nb at 3.380", "bader_charge_e": -0.03}, "neighbours_ang": "1 Nb at 2.741, 3 Nb at 2.799, 1 Nb at 2.829, 1 Nb at 2.877, 2 Nb at 2.903, 1 Nb at 3.026, 2 Nb at 3.210", "move_off_the_site_ang": 0.21, "bader_charge_e": -1.3, "segregation_on_the_coarser_mesh_eV": -0.139}}, {"height_ang": -3.38, "segregation_energy_eV": {"r2SCAN": 0.132}, "r2SCAN": {"without_the_guest": {"neighbours_ang": "2 Nb at 2.846, 1 Nb at 2.851, 2 Nb at 2.861, 2 Nb at 2.866, 1 Nb at 2.908, 1 Nb at 3.242, 2 Nb at 3.289, 2 Nb at 3.299, 1 Nb at 3.320", "bader_charge_e": 0.02}, "neighbours_ang": "3 Nb at 2.836, 2 Nb at 2.871, 2 Nb at 2.876, 1 Nb at 2.884, 1 Nb at 3.173, 2 Nb at 3.211, 2 Nb at 3.320, 1 Nb at 3.337", "move_off_the_site_ang": 0.07, "bader_charge_e": -1.25, "segregation_on_the_coarser_mesh_eV": 0.151}}, {"height_ang": -7.44, "segregation_energy_eV": {"r2SCAN": -0.04}, "r2SCAN": {"without_the_guest": {"neighbours_ang": "5 Nb at 2.859, 3 Nb at 2.866, 1 Nb at 3.295, 4 Nb at 3.304, 1 Nb at 3.319", "bader_charge_e": 0.0}, "neighbours_ang": "2 Nb at 2.849, 3 Nb at 2.856, 2 Nb at 2.864, 1 Nb at 2.870, 1 Nb at 3.260, 2 Nb at 3.267, 3 Nb at 3.293", "move_off_the_site_ang": 0.01, "bader_charge_e": -1.26, "segregation_on_the_coarser_mesh_eV": -0.06}}, {"height_ang": -8.78, "role": "the reference", "stands_at_eV": 0.0, "r2SCAN": {"without_the_guest": {"neighbours_ang": "8 Nb at 2.861, 6 Nb at 3.305", "bader_charge_e": 0.0}, "neighbours_ang": "2 Nb at 2.847, 4 Nb at 2.859, 2 Nb at 2.864, 2 Nb at 3.270, 4 Nb at 3.283", "move_off_the_site_ang": 0.0, "bader_charge_e": -1.26}}], "relaxation_volume_at_the_reference_from_the_cell's_pressure_r2SCAN_ang3": -4.0, "clean_fault_r2SCAN": {"energy_mJ_per_m2": 239, "expansion_along_the_normal_ang": 0.03, "volume_for_each_site_ang3": 18.06}, "perfect_crystal_r2SCAN": {"space_group": "Im-3m (229)", "unstrained_cell_to_which_the_indices_refer": {"a_ang": 3.304, "b_ang": 3.304, "c_ang": 3.304, "alpha": 90.0, "beta": 90.0, "gamma": 90.0}, "bulk_modulus_at_fixed_shape_and_sites_GPa": 174}, "structures_r2SCAN": {"about": "The atoms are those nearest the guest, in Å from it, with z along the fault's normal.", "cell_ang": [[0.0, -9.344, 0.0], [8.583, 4.672, 0.0], [0.0, 0.0, 35.13]], "at_a_height_of_-0.68_ang": ["As 0.000 0.000 0.000", "Nb -0.458 0.000 2.762", "Nb -1.042 0.000 -2.601", "Nb -2.804 0.000 0.099", "Nb 0.886 -2.336 -1.291", "Nb 0.886 2.336 -1.291", "Nb 2.845 0.000 0.139", "Nb -1.354 2.288 1.426", "Nb -1.354 -2.288 1.426", "Nb 1.516 -2.271 1.431", "Nb 1.516 2.271 1.431", "Nb 1.820 0.000 -2.567", "Nb -1.979 2.364 -1.288", "Nb -1.979 -2.364 -1.288", "Nb 2.456 0.000 2.922", "Nb -3.373 0.000 2.828", "Nb 3.748 -2.334 -1.251", "Nb 3.748 2.334 -1.251", "Nb -0.047 -2.343 -3.951", "Nb -0.047 2.343 -3.951", "Nb -3.868 0.000 -2.607", "Nb 0.067 4.672 0.074", "Nb 0.441 -2.300 4.139", "Nb 0.441 2.300 4.139", "Nb -4.211 2.333 1.455", "Nb -4.211 -2.333 1.455"], "at_the_reference": ["As 0.000 0.000 0.000", "Nb 0.947 0.000 2.685", "Nb -0.947 0.000 -2.685", "Nb 0.952 -2.337 -1.343", "Nb -0.952 2.337 1.343", "Nb 0.952 2.337 -1.343", "Nb -0.952 -2.337 1.343", "Nb 2.864 0.000 -0.001", "Nb -2.864 0.000 0.001", "Nb 1.893 0.000 -2.666", "Nb -1.893 0.000 2.666", "Nb 1.897 -2.326 1.332", "Nb -1.897 2.326 -1.332", "Nb 1.897 2.326 1.332", "Nb -1.897 -2.326 -1.332", "Nb 3.809 0.000 2.690", "Nb -3.809 0.000 -2.690", "Nb 0.002 -2.334 4.038", "Nb -0.002 -2.334 -4.038", "Nb 0.002 2.334 4.038", "Nb -0.002 2.334 -4.038", "Nb 0.000 4.672 0.000", "Nb -3.824 2.344 1.332", "Nb 3.824 -2.344 -1.332", "Nb -3.824 -2.344 1.332", "Nb 3.824 2.344 -1.332"]}, "notes_on_the_results": {"doubts": ["The two farthest sites differ by 0.040 eV, or 25% of the largest energy near the fault, so the reference is that uncertain."]}, "run_times": ["r²SCAN relaxation of the perfect crystal, in the DFT code (1 atoms): 10 s on 8 vCPUs (AMD EPYC).", "a search of a boundary's structures on the learned potential PET-MAD (26 atoms): 52 s on 16 vCPUs (AMD EPYC).", "r²SCAN relaxation of a fault, with single points of it and of the perfect crystal, in the DFT code (26 atoms): 2,596 s on 16 vCPUs (Intel Xeon).", "a search of a guest's sites and forms on the learned potential PET-MAD (156 atoms): 38 s on 16 vCPUs (Intel Xeon).", "r²SCAN runs of the wide cell without a guest, in the DFT code, 2 runs (156 atoms): 323 to 1,792 s each on 16 vCPUs (AMD EPYC 9755, Intel Xeon).", "r²SCAN relaxation and single point of a guest at one site, in the DFT code, 5 runs (156 atoms): 67 to 86 s each on one H100.", "PBEsol search for the perfect crystal's volume, in the DFT code (1 atoms): 4 s on 8 vCPUs (AMD EPYC).", "PBEsol single points on r²SCAN's structures, in the DFT code, 3 runs (156 atoms): 938 to 1,288 s each on 16 vCPUs (AMD EPYC, Intel Xeon).", "RPBE search for the perfect crystal's volume, in the DFT code (1 atoms): 4 s on 8 vCPUs (AMD EPYC).", "RPBE single points on r²SCAN's structures, in the DFT code, 3 runs (156 atoms): 1,061 to 1,221 s each on 16 vCPUs (AMD EPYC 9755)."]}